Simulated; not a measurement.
{"material": "P4/mmm MnIr(110) on C2/c GdNbO₄(010)", "family": "metals on semiconductors and insulators", "design": {"substrate": "GdNbO4", "film": "MnIr", "fit": 1}, "method": "One abrupt interface between two stoichiometric slabs in vacuum, at 0 K, with the film strained to the substrate. Indices are on the axes of each space group's standard setting. Each crystal was relaxed beforehand in r²SCAN+rVV10 in VASP. The learned potential PET-MAD ranked its faces and endings, and with D3 chose the arrangement, and but for magnetic metals and some other magnets set the film's thinning and inner displacements and each slab's far face, which DFT holds as they are. r²SCAN+rVV10 in our DFT code (PAW, 480 eV, dipole correction) relaxed up to 6 Å on each side of the interface, and the same atoms of each slab alone, for up to three pairs of endings. The values are those of the pair with the highest work of separation less the cost of its two cuts, which is the potential's less what the bare slabs gain in DFT. Band edges are those of the unstrained bulk crystals in HSE06, plus any spin–orbit shift from r²SCAN in VASP, lined up by the atoms' potentials in each slab's middle, and followed to the interface along any field there.", "check_against_measurements": {"summary": "The barriers were compared with published measurements on 249 pairs, whatever face was measured and with a pair's two barriers related by its measured gap, and were 0.45 eV off for electrons and 0.53 for holes (root mean square), with the largest misses on wide gaps. Their differences between two substrates under one metal beat predicting none, though for electrons only narrowly without the gaps of over 5 eV, but those between two metals on one substrate didn't: they were 0.44 eV off against 0.38, though 70% of those measured at 0.2 eV or more had the right sign. The works were compared with those of 62 pairs, mostly from liquid drops on ceramics or glass and then raised by 28% (the median by which the solid metals' calculated surface energies exceed their liquids' measured surface tensions), and were 0.76 J/m² too high on average, most of all on nitrides, SiC and diamond, and their differences were worse than predicting none (1.04 against 0.54 J/m²). The dipole is unchecked. Where two metals' barriers were calculated to differ by 0.65 eV or more, the measured difference was typically a third of that, so a ranking of metals is the calculation's, and may not hold in real contacts. The 25 electron barriers that were calculated at 0.6 eV or less, with 1.5 eV or more for holes, were 0.5 eV too low on average. About a fifth of the library was added after this comparison: most of its magnets, ordered alloys and semimetals, every crystal of over 24 atoms, and those with Pr, Nd or a noble gas. Eleven electron barriers with those metals, seven of them Cr's, were then 0.77 eV off, or 0.43 without Cr on BN, which was 2.2 eV too low. Three more were stopped unfinished.", "properties": {"electron barrier": {"bar": "missed, with an error in a change of substrate of 0.63 eV, against a bar of 0.40 and 1.31 for predicting no change", "least_change_taken_as_resolved": "0.65 eV"}, "hole barrier": {"bar": "missed, with an error in a change of substrate of 0.80 eV, against a bar of 0.40 and 1.71 for predicting no change", "least_change_taken_as_resolved": "0.8 eV"}}, "failed": {"a barrier's change between two metals on one substrate": "an error of 0.44 eV, against a bar of 0.40 and 0.38 for predicting no change", "work of separation": "an error in a change of 1.04 J/m², against a bar of 0.45 and 0.54 for predicting no change"}}, "known_limit": "Against measurements of liquid metals on crystals with a gap, this method's works of separation did worse than predicting no change. They are those of ideal, clean faces, and can be many times the measured ones, above all on diamond, SiC and nitrides. Where our DFT code holds a lanthanide's 4f shell in the core, it uses pslibrary's PAW files with an added f projector. That projector was set by agreement with VASP, so a repeat in VASP isn't wholly independent.", "warnings": ["r²SCAN often makes a magnetic metal's moments too large, as it may MnIr's.", "The 4f electrons of Gd are held in the core, as for a trivalent atom, by pslibrary's PAW files with an added f projector that was set by agreement with VASP.", "Nothing tests how far the two crystals would react in time, or whether this interface could be grown. Other faces, endings or oxygen contents can give very different values."], "substrate": {"formula": "GdNbO4", "space_group": "C2/c", "lattice_lengths_A": [7.089, 11.015, 5.095], "face": "(010)", "cells_in_the_ending": 1, "outer_planes_before_relaxing": "O₂, GdNb at 1.0 Å, O₂ at 2.0 Å, O₂ at 2.7 Å", "on_the_relaxed_bare_face": "each element's outermost atom lies at a depth of 0.0 Å for O, 1.0 Å for Gd and 1.1 Å for Nb", "hse06_gap_eV": 5.19, "r2scan_rvv10_gap_without_spin_orbit_coupling_eV": 4.12, "spin_orbit_coupling_included": true, "bare_ionisation_energy_eV": 8.29, "bare_electron_affinity_eV": 3.11}, "film": {"formula": "MnIr", "space_group": "P4/mmm", "lattice_lengths_A": [2.728, 2.728, 3.598], "face": "(110)", "cells_in_the_ending": 1, "outer_planes_before_relaxing": "MnIr, MnIr at 1.9 Å", "on_the_relaxed_bare_face": "each element's outermost atom lies at a depth of 0.0 Å for Mn and 0.1 Å for Ir", "note": "The lattice lengths are the unstrained crystal's, and the bare levels the strained film's.", "bare_work_function_eV": 4.91}, "fit": "2 cells of MnIr(110) on 1 of GdNbO₄(010), with [1-1-1] along [001], in 27.1 Å² and 72 atoms; the film is strained by +0.9% and −3.5% in the plane and +1.4% along its normal", "values": {"electron_barrier_eV": 0.84, "hole_barrier_eV": 4.34, "work_of_separation_J_per_m2": 1.56, "shortest_distance_across_A": 1.98, "interface_dipole_eV": 0.96}, "standard_errors": {}, "definitions": {"electron_barrier_eV": "The substrate's conduction edge less the Fermi level.", "hole_barrier_eV": "The Fermi level less the substrate's valence edge.", "work_of_separation_J_per_m2": "The energy to part the interface into two relaxed slabs, with the film still strained.", "shortest_distance_across_A": "The shortest distance between an atom of the substrate and one of the film.", "interface_dipole_eV": "How far joining raises the film's levels against the substrate's, from where a common vacuum level puts them."}, "search": ["the learned potential PET-MAD, with D3's dispersion, relaxed 32 placings, and has a work of separation of 1.99 J/m² for this one", "GdNbO₄ ends, before relaxing and in one cell of its face, in O₂, GdNb at 1.0 Å, O₂ at 2.0 Å, O₂ at 2.7 Å", "MnIr ends, before relaxing and in one cell of its face, in MnIr, MnIr at 1.9 Å", "MnIr's (110) is (100) on the fcc-like axes that are often used for it", "the potential has no spin, and was given Y in place of Gd and V in place of Mn", "in the search, magnetic MnIr kept its bulk's structure throughout"], "other_endings": [], "bonding": "shortest distance across 1.98 Å (Mn–O, the film's atom first); contacts within 1.17 times their covalent radii and 0.7 Å of both atoms' shortest: Mn–O 7.4 per nm² at 1.98 Å, Ir–Gd 7.4 per nm² at 3.53–3.54 Å", "magnetism": ["bulk MnIr is antiferromagnetic, with 3.4 µB on Mn, which came lowest from 6 collinear starts in VASP's r²SCAN before it was relaxed, by 252 meV for each magnetic atom; longer and non-collinear orders weren't tried, and the real crystal's may differ", "in our DFT code's spheres, which differ from VASP's, its magnetic atoms nearest the interface have 3.3 µB on Mn, against 3.8 µB on Mn at the bare face; inside the slab they have 3.3 µB on Mn", "MnIr's cells are counted as magnetic ones, and its slab's moments needn't cancel", "with spins started as in the bulk, the joined cell has 0.2 µB, and its parts 0.1"], "moments_of_the_structures_atoms_bohr_magnetons": [0.0, 0.0, -0.0, -0.0, 0.0, 0.0, 0.0, 0.0, -0.0, -0.0, 0.0, 0.0, 0.0, 0.0, -0.0, -0.0, 0.0, 0.0, 0.0, 0.0, -0.0, -0.0, 0.0, 0.0, 0.0, 0.0, 0.0, 0.0, 0.0, 0.0, 0.0, 0.0, 0.0, -0.0, 0.0, 0.0, -0.0, -0.0, 0.0, 0.0, 0.0, 0.0, -0.0, -0.0, 0.05, -0.01, -0.01, -0.01, 0.06, -3.77, 3.46, 0.14, -0.01, -3.32, 3.3, 0.01, -0.13, -3.34, 3.32, -0.03, 0.05, -3.78, 3.46, 0.14, 0.01, -3.26, 3.3, 0.01, -0.08, -3.48, 3.32, -0.03], "structure": {"cell_A": [[5.095, 0.0, 0.0], [0.398, 5.31, 0.0], [0.0, 0.0, 46.08]], "symbols": "O O Gd Nb O O O O Nb Gd O O O O Gd Nb O O O O Nb Gd O O O O Gd Nb O O O O Nb Gd O O O O Gd Nb O O O O Nb Gd O O Ir Mn Mn Ir Ir Mn Mn Ir Ir Mn Mn Ir Ir Mn Mn Ir Ir Mn Mn Ir Ir Mn Mn Ir", "substrate_atoms": 48, "positions_from_the_learned_potential_A": [[5.24, 4.22, 6.7], [2.8, 1.1, 6.7], [1.47, 2.66, 7.68], [3.82, 0.0, 7.74], [3.0, 4.04, 8.56], [5.05, 1.27, 8.56], [2.44, 1.32, 9.37], [0.51, 3.99, 9.37], [1.27, 0.0, 10.14], [4.02, 2.66, 10.39], [5.15, 0.85, 11.26], [2.89, 4.46, 11.26], [2.67, 1.81, 12.14], [0.28, 3.5, 12.14], [4.22, 5.31, 13.03], [1.47, 2.66, 13.28], [0.32, 1.36, 14.1], [2.62, 3.95, 14.1], [5.17, 3.95, 14.8], [2.87, 1.36, 14.8], [4.02, 2.66, 15.62], [1.27, 0.0, 15.87], [2.83, 3.5, 16.77], [5.21, 1.81, 16.77], [5.41, 4.47, 17.64], [2.63, 0.84, 17.64], [1.47, 2.66, 18.54], [3.82, 0.0, 18.79], [3.07, 4.01, 19.61], [4.97, 1.3, 19.61], [2.42, 1.3, 20.31], [0.52, 4.01, 20.31], [1.27, 0.0, 21.13], [4.02, 2.66, 21.38], [0.08, 0.84, 22.27], [2.87, 4.47, 22.27], [2.68, 1.81, 23.16], [0.27, 3.51, 23.15], [3.82, 0.0, 23.98], [1.48, 2.66, 24.26], [0.27, 1.38, 25.07], [2.69, 3.93, 25.08], [5.25, 3.95, 25.8], [2.81, 1.36, 25.81], [4.03, 2.66, 26.55], [1.28, 0.0, 26.78], [2.98, 3.72, 27.68], [5.07, 1.6, 27.68], [1.26, 0.0, 39.38], [3.81, 0.0, 39.38], [2.84, 3.98, 37.43], [2.64, 1.33, 37.43], [1.26, 0.0, 35.47], [3.81, 0.0, 35.47], [2.84, 3.98, 33.52], [2.64, 1.33, 33.52], [1.26, 0.0, 31.56], [3.81, 0.0, 31.56], [2.84, 3.98, 29.6], [2.64, 1.33, 29.6], [4.01, 2.66, 39.38], [1.46, 2.66, 39.38], [5.18, 1.33, 37.43], [5.38, 3.98, 37.43], [4.01, 2.66, 35.47], [1.46, 2.66, 35.47], [5.18, 1.33, 33.52], [5.38, 3.98, 33.52], [4.01, 2.66, 31.56], [1.46, 2.66, 31.56], [5.18, 1.33, 29.6], [5.38, 3.98, 29.6]], "relaxed_positions_A": [[5.24, 4.22, 6.7], [2.8, 1.1, 6.7], [1.47, 2.66, 7.68], [3.82, 0.0, 7.74], [3.0, 4.04, 8.56], [5.05, 1.27, 8.56], [2.44, 1.32, 9.37], [0.51, 3.99, 9.37], [1.27, 0.0, 10.14], [4.02, 2.66, 10.39], [5.15, 0.85, 11.26], [2.89, 4.46, 11.26], [2.67, 1.81, 12.14], [0.28, 3.5, 12.14], [4.22, 5.31, 13.03], [1.47, 2.66, 13.28], [0.32, 1.36, 14.1], [2.62, 3.95, 14.1], [5.17, 3.95, 14.8], [2.87, 1.36, 14.8], [4.02, 2.66, 15.62], [1.27, 0.0, 15.87], [2.83, 3.5, 16.77], [5.21, 1.81, 16.77], [5.41, 4.47, 17.64], [2.63, 0.84, 17.64], [1.47, 2.66, 18.54], [3.82, 0.0, 18.79], [3.07, 4.01, 19.61], [4.97, 1.3, 19.61], [2.42, 1.3, 20.31], [0.52, 4.01, 20.31], [1.27, 0.0, 21.13], [4.02, 2.66, 21.38], [0.08, 0.84, 22.27], [2.87, 4.47, 22.27], [2.66, 1.81, 23.15], [0.28, 3.5, 23.15], [3.82, -0.0, 24.05], [1.47, 2.65, 24.29], [0.27, 1.39, 25.1], [2.68, 3.92, 25.1], [5.24, 3.98, 25.83], [2.79, 1.33, 25.83], [4.02, 2.65, 26.56], [1.27, -0.0, 26.93], [2.94, 3.6, 27.72], [5.09, 1.7, 27.72], [1.27, -0.0, 39.68], [3.82, -0.0, 39.68], [2.84, 3.98, 37.72], [2.64, 1.32, 37.72], [1.27, -0.0, 35.77], [3.82, -0.0, 35.77], [2.85, 3.98, 33.81], [2.63, 1.36, 33.83], [1.27, -0.0, 31.88], [3.82, -0.0, 32.01], [2.7, 3.67, 29.69], [2.76, 0.99, 29.97], [4.02, 2.65, 39.68], [1.47, 2.65, 39.68], [5.19, 1.32, 37.72], [5.39, 3.98, 37.72], [4.02, 2.65, 35.77], [1.47, 2.65, 35.77], [5.18, 1.32, 33.81], [5.4, 3.95, 33.83], [4.02, 2.65, 31.78], [1.47, 2.65, 31.81], [5.33, 1.64, 29.69], [5.27, 4.31, 29.97]], "largest_force_eV_per_A": 0.052}, "run_times": ["structure search with the learned potential PET-MAD and D3 (72 atoms): 193 s on 16 vCPUs (Intel Xeon).", "r²SCAN+rVV10 potentials and edges of a bulk crystal in our DFT code (12 atoms): 18 s on 16 vCPUs (AMD EPYC).", "HSE06 band edges of a bulk crystal in our DFT code (12 atoms): 48 s on 16 vCPUs (AMD EPYC).", "r²SCAN+rVV10 relaxation of a slab in our DFT code, 2 runs (48 to 72 atoms): 150 to 2,713 s each on 16 vCPUs (AMD EPYC).", "r²SCAN+rVV10 single point of a slab in our DFT code, 2 runs (48 to 72 atoms): 79 to 503 s each on 16 vCPUs (AMD EPYC).", "r²SCAN+rVV10 relaxation of a slab in our DFT code (24 atoms): 42 s on 16 vCPUs (AMD EPYC).", "r²SCAN+rVV10 single point of a slab in our DFT code (24 atoms): 22 s on 16 vCPUs (AMD EPYC)."]}